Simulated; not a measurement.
{"material": "P2₁3 RuSi(110) on F-43m GaP(110)", "family": "junctions of semiconductors and insulators", "design": {"substrate": "GaP", "film": "RuSi", "fit": 1}, "method": "One abrupt interface between two stoichiometric slabs in vacuum, at 0 K, with the film strained to the substrate. Indices are on the axes of each space group's standard setting. Each crystal was relaxed beforehand in r²SCAN+rVV10 in VASP. The learned potential PET-MAD ranked its faces and endings, and with D3 chose the arrangement, and but for magnetic metals and some other magnets set the film's thinning and inner displacements and each slab's far face, which DFT holds as they are. r²SCAN+rVV10 in our DFT code (PAW, 480 eV, dipole correction) relaxed up to 6 Å on each side of the interface, and the same atoms of each slab alone, for up to three pairs of endings. The values are those of the pair with the highest work of separation less the cost of its two cuts, which is the potential's less what the bare slabs gain in DFT. Band edges are those of the unstrained bulk crystals in HSE06, plus any spin–orbit shift from r²SCAN in VASP, lined up by the atoms' potentials in each slab's middle, and followed to the interface along any field there.", "check_against_measurements": {"summary": "The valence offsets were compared with published measurements on 103 pairs, whatever face was measured, and the conduction offsets on 40, many of them derived from measured gaps. They were 0.91 and 0.93 eV off (root mean square). Half of the valence offsets were within 0.38 eV, but 19 missed by over 1 eV, and the worst by 3.9 eV. Sorted afterwards, those with a face that is said to be made neutral by a partly filled plane, or with a warning of a field, did no better than predicting no change, and those with a gap of over 6 eV were about 1.2 eV off. The work and the dipole are unchecked. About a fifth of the library was added after this comparison: most of its magnets, ordered alloys and semimetals, every crystal of over 24 atoms, and those with Pr, Nd or a noble gas.", "properties": {"valence offset": {"bar": "missed, with a mean error in a change of 0.92 eV, against a bar of 0.35 and 1.76 for predicting no change", "least_change_taken_as_resolved": "0.95 eV"}, "conduction offset": {"bar": "missed, with a mean error in a change of 0.70 eV, against a bar of 0.35 and 1.42 for predicting no change", "least_change_taken_as_resolved": "0.95 eV"}}}, "known_limit": "Our DFT code often warns that a k-mesh, which is shifted off Γ, lacks the crystal's symmetry. For 107 bulk crystals with that warning, the HSE06 gaps were within 0.1 eV of VASP's. Its effect on the slabs is untested.", "warnings": ["Nothing tests how far the two crystals would react in time, or whether this interface could be grown. Other faces, endings or oxygen contents can give very different values."], "caution": "Some of these results are doubtful; see the notes after them.", "substrate": {"formula": "GaP", "space_group": "F-43m", "lattice_lengths_A": [5.434, 5.434, 5.434], "face": "(110)", "cells_in_the_ending": 1, "outer_planes_before_relaxing": "GaP, GaP at 1.9 Å", "on_the_relaxed_bare_face": "each element's outermost atom lies at a depth of 0.0 Å for P and 0.6 Å for Ga", "hse06_gap_eV": 2.21, "r2scan_rvv10_gap_without_spin_orbit_coupling_eV": 1.79, "spin_orbit_coupling_included": true, "bare_ionisation_energy_eV": 5.75, "bare_electron_affinity_eV": 3.53}, "film": {"formula": "RuSi", "space_group": "P2_13", "lattice_lengths_A": [4.701, 4.701, 4.701], "face": "(110)", "cells_in_the_ending": 1, "outer_planes_before_relaxing": "Si, RuSi at 0.6 Å, Ru₂ at 1.4 Å, RuSi at 2.2 Å", "on_the_relaxed_bare_face": "each element's outermost atom lies at a depth of 0.0 Å for Si and 0.5 Å for Ru", "note": "The lattice lengths are the unstrained crystal's, and the bare levels the strained film's.", "hse06_gap_eV": 0.7, "r2scan_rvv10_gap_without_spin_orbit_coupling_eV": 0.3, "spin_orbit_coupling_included": true, "bare_ionisation_energy_eV": 5.52, "bare_electron_affinity_eV": 4.82}, "fit": "2 cells of RuSi(110) on 3 of GaP(110), with [1-10] along [1-1-2], in 62.6 Å² and 172 atoms; the film is strained by +0.1% and +0.1% in the plane and +0.0% along its normal", "values": {"valence_offset_eV": 0.98, "conduction_offset_eV": -0.54, "work_of_separation_J_per_m2": 1.89, "shortest_distance_across_A": 2.29, "interface_dipole_eV": 0.75, "alignment": "straddling (type I), with the lower conduction edge in RuSi and the higher valence edge in RuSi"}, "standard_errors": {}, "definitions": {"valence_offset_eV": "The film's valence edge less the substrate's.", "conduction_offset_eV": "The film's conduction edge less the substrate's.", "work_of_separation_J_per_m2": "The energy to part the interface into two relaxed slabs, with the film still strained.", "shortest_distance_across_A": "The shortest distance between an atom of the substrate and one of the film.", "interface_dipole_eV": "How far joining raises the film's levels against the substrate's, from where a common vacuum level puts them."}, "search": ["the learned potential PET-MAD, with D3's dispersion, relaxed 32 placings, and has a work of separation of 2.08 J/m² for this one", "GaP ends, before relaxing and in one cell of its face, in GaP, GaP at 1.9 Å", "RuSi ends, before relaxing and in one cell of its face, in Si, RuSi at 0.6 Å, Ru₂ at 1.4 Å, RuSi at 2.2 Å", "RuSi is chiral, and the search may have laid it in either hand"], "other_endings": [], "bonding": "shortest distance across 2.29 Å (Si–P, the film's atom first); contacts within 1.17 times their covalent radii and 0.7 Å of both atoms' shortest: Si–P 6.4 per nm² at 2.29–2.46 Å, Si–Ga 3.2 per nm² at 2.37–2.67 Å, Ru–P 6.4 per nm² at 2.40–2.74 Å, Ru–Ga 11.2 per nm² at 2.48–2.99 Å", "structure": {"cell_A": [[3.843, 5.434, 0.0], [-7.685, 5.434, 0.0], [0.0, 0.0, 56.0]], "symbols": "Ga P Ga P Ga P Ga P Ga P Ga P Ga P Ga P Ga P Ga P Ga P Ga P Ga P Ga P Ga P Ga P Ga P Ga P Ga P Ga P Ga P Ga P Ga P Ga P Ga P Ga P Ga P Ga P Ga P Ga P Si Ru Si Ru Ru Ru Si Si Si Ru Si Ru Ru Ru Si Si Si Ru Si Ru Ru Ru Si Si Si Ru Si Ru Ru Ru Si Si Si Ru Si Ru Ru Ru Si Si Si Ru Si Ru Ru Ru Si Si Si Ru Si Ru Ru Ru Si Si Si Ru Si Ru Ru Ru Si Si Si Ru Si Ru Ru Ru Si Si Si Ru Si Ru Ru Ru Si Si Si Ru Si Ru Ru Ru Si Si Si Ru Si Ru Ru Ru Si Si Si Ru Si Ru Ru Ru Si Si Si Ru Si Ru Ru Ru Si Si", "substrate_atoms": 60, "positions_from_the_learned_potential_A": [[-1.93, 7.77, 8.0], [-3.85, 6.64, 7.4], [-3.84, 5.44, 9.45], [-5.77, 4.08, 9.54], [-1.92, 8.14, 11.47], [-3.84, 6.77, 11.43], [-3.84, 5.43, 13.37], [-1.92, 9.51, 13.37], [-1.92, 8.15, 15.29], [-3.84, 6.79, 15.29], [-3.84, 5.43, 17.21], [-1.92, 9.51, 17.21], [-1.92, 8.15, 19.13], [-3.84, 6.79, 19.13], [-3.82, 5.45, 21.08], [-5.75, 4.1, 21.0], [-1.96, 8.14, 22.85], [-3.81, 6.73, 23.1], [-2.99, 6.35, 25.38], [-2.2, 9.6, 24.69], [-5.77, 7.77, 8.0], [-0.01, 1.2, 7.4], [-0.0, 0.0, 9.45], [1.92, 4.08, 9.54], [-5.76, 8.14, 11.47], [-0.0, 1.34, 11.43], [0.0, 0.0, 13.37], [1.92, 4.08, 13.37], [1.92, 2.72, 15.29], [0.0, 1.36, 15.29], [0.0, 0.0, 17.21], [1.92, 4.08, 17.21], [1.92, 2.72, 19.13], [0.0, 1.36, 19.13], [-3.85, 10.85, 21.02], [1.95, 4.06, 21.1], [-5.72, 8.09, 23.01], [-0.05, 1.48, 22.82], [0.07, 0.62, 24.93], [1.63, 3.31, 25.36], [-1.93, 2.34, 8.0], [-0.01, 6.64, 7.4], [-0.0, 5.44, 9.45], [-1.92, 4.08, 9.54], [-1.92, 2.7, 11.47], [-0.0, 6.77, 11.43], [0.0, 5.43, 13.37], [-1.92, 4.08, 13.37], [-1.92, 2.72, 15.29], [0.0, 6.79, 15.29], [0.0, 5.43, 17.21], [-1.92, 4.08, 17.21], [-1.92, 2.72, 19.13], [-0.0, 6.79, 19.13], [0.01, 5.41, 21.01], [-1.94, 4.09, 21.04], [-2.05, 2.74, 22.94], [-0.03, 6.72, 22.94], [0.17, 5.0, 24.6], [-1.99, 4.06, 24.94], [-4.92, 3.58, 48.6], [0.48, 7.18, 48.08], [-1.79, 6.34, 47.93], [-4.01, 7.24, 47.34], [-3.13, 4.47, 47.21], [-1.61, 8.38, 46.39], [-5.41, 5.42, 46.67], [0.02, 6.39, 45.87], [-2.93, 6.3, 45.42], [-1.53, 4.39, 44.83], [-3.78, 3.65, 44.83], [-5.93, 4.41, 44.02], [-1.13, 7.12, 43.94], [-3.51, 5.7, 43.16], [-3.5, 8.08, 43.17], [-1.93, 3.6, 42.59], [-4.81, 3.6, 42.08], [0.38, 7.11, 41.51], [-1.86, 6.31, 41.51], [-4.0, 7.11, 40.71], [-3.04, 4.39, 40.64], [-1.58, 8.42, 39.84], [-5.42, 5.36, 39.84], [-0.01, 6.32, 39.27], [-2.89, 6.32, 38.76], [-1.55, 4.4, 38.19], [-3.78, 3.6, 38.18], [-5.92, 4.39, 37.38], [-1.12, 7.11, 37.32], [-3.51, 5.7, 36.52], [-3.5, 8.08, 36.52], [-1.93, 3.6, 35.94], [-4.81, 3.6, 35.44], [0.38, 7.11, 34.86], [-1.86, 6.31, 34.86], [-4.0, 7.11, 34.06], [-3.04, 4.39, 33.99], [-1.58, 8.42, 33.19], [-5.42, 5.36, 33.19], [-0.01, 6.32, 32.62], [-2.89, 6.32, 32.11], [-1.55, 4.4, 31.54], [-3.78, 3.6, 31.53], [-5.94, 4.42, 30.76], [-1.13, 7.11, 30.69], [-3.51, 5.69, 29.88], [-3.51, 8.09, 29.89], [-1.9, 3.68, 29.27], [-4.82, 3.68, 28.84], [0.44, 7.25, 28.36], [-1.86, 6.3, 28.21], [-4.06, 7.16, 27.5], [-3.11, 4.41, 27.26], [-1.62, 8.32, 26.64], [-5.39, 5.35, 26.73], [-0.01, 6.74, 26.22], [-1.08, 0.86, 48.6], [-3.37, 9.9, 48.08], [2.05, 3.63, 47.93], [-0.16, 4.53, 47.34], [0.71, 1.76, 47.21], [2.23, 5.67, 46.39], [-1.57, 2.71, 46.67], [-3.82, 9.11, 45.87], [0.91, 3.58, 45.42], [-5.37, 7.1, 44.83], [0.06, 0.93, 44.83], [-2.08, 1.69, 44.02], [2.71, 4.4, 43.94], [0.34, 2.98, 43.16], [0.34, 5.36, 43.17], [-5.77, 6.32, 42.59], [-0.97, 0.89, 42.08], [-3.47, 9.83, 41.51], [1.98, 3.6, 41.51], [-0.16, 4.39, 40.71], [0.8, 1.67, 40.64], [2.26, 5.7, 39.84], [-1.58, 2.64, 39.84], [-3.85, 9.04, 39.27], [0.95, 3.6, 38.76], [-5.39, 7.11, 38.19], [0.06, 0.88, 38.18], [-2.08, 1.67, 37.38], [2.72, 4.39, 37.32], [0.34, 2.98, 36.52], [0.34, 5.36, 36.52], [-5.77, 6.32, 35.94], [-0.97, 0.89, 35.44], [-3.47, 9.83, 34.86], [1.98, 3.6, 34.86], [-0.16, 4.39, 34.06], [0.8, 1.67, 33.99], [2.26, 5.7, 33.19], [-1.58, 2.64, 33.19], [-3.85, 9.04, 32.62], [0.95, 3.6, 32.11], [-5.39, 7.11, 31.54], [0.06, 0.88, 31.53], [-2.08, 1.68, 30.78], [2.7, 4.39, 30.68], [0.34, 2.91, 29.87], [0.33, 5.34, 29.89], [-5.8, 6.4, 29.23], [-0.95, 0.95, 28.81], [-3.45, 9.93, 28.25], [1.96, 3.62, 28.27], [-0.21, 4.56, 27.56], [0.74, 1.8, 27.05], [2.13, 5.61, 26.55], [-1.53, 2.62, 26.72], [-3.95, 9.08, 26.1]], "relaxed_positions_A": [[-1.93, 7.77, 8.0], [-3.85, 6.64, 7.4], [-3.84, 5.44, 9.45], [-5.77, 4.08, 9.54], [-1.92, 8.14, 11.47], [-3.84, 6.77, 11.43], [-3.84, 5.43, 13.37], [-1.92, 9.51, 13.37], [-1.92, 8.15, 15.29], [-3.84, 6.79, 15.29], [-3.84, 5.43, 17.21], [-1.92, 9.51, 17.21], [-1.92, 8.15, 19.13], [-3.84, 6.79, 19.13], [-3.81, 5.46, 21.09], [-5.74, 4.11, 21.01], [-1.95, 8.13, 22.86], [-3.79, 6.72, 23.12], [-2.95, 6.37, 25.43], [-2.18, 9.64, 24.69], [-5.77, 7.77, 8.0], [-0.01, 1.2, 7.4], [-0.0, 0.0, 9.45], [1.92, 4.08, 9.54], [-5.76, 8.14, 11.47], [-0.0, 1.34, 11.43], [0.0, 0.0, 13.37], [1.92, 4.08, 13.37], [1.92, 2.72, 15.29], [0.0, 1.36, 15.29], [0.0, 0.0, 17.21], [1.92, 4.08, 17.21], [1.92, 2.72, 19.13], [0.0, 1.36, 19.13], [-3.85, 10.86, 21.04], [1.94, 4.05, 21.1], [-5.7, 8.08, 23.01], [-0.05, 1.47, 22.86], [0.1, 0.65, 24.99], [1.61, 3.35, 25.3], [-1.93, 2.34, 8.0], [-0.01, 6.64, 7.4], [-0.0, 5.44, 9.45], [-1.92, 4.08, 9.54], [-1.92, 2.7, 11.47], [-0.0, 6.77, 11.43], [0.0, 5.43, 13.37], [-1.92, 4.08, 13.37], [-1.92, 2.72, 15.29], [0.0, 6.79, 15.29], [0.0, 5.43, 17.21], [-1.92, 4.08, 17.21], [-1.92, 2.72, 19.13], [0.0, 6.79, 19.13], [0.0, 5.39, 21.02], [-1.94, 4.07, 21.04], [-2.08, 2.7, 22.94], [-0.06, 6.68, 22.96], [0.03, 4.95, 24.66], [-2.1, 4.03, 24.91], [-4.95, 3.63, 48.64], [0.45, 7.24, 48.12], [-1.82, 6.4, 47.96], [-4.04, 7.3, 47.38], [-3.16, 4.53, 47.25], [-1.64, 8.44, 46.43], [-5.44, 5.48, 46.71], [-0.01, 6.45, 45.91], [-2.96, 6.36, 45.46], [-1.55, 4.44, 44.87], [-3.81, 3.7, 44.87], [-5.96, 4.46, 44.06], [-1.16, 7.17, 43.98], [-3.53, 5.75, 43.2], [-3.53, 8.13, 43.21], [-1.96, 3.66, 42.63], [-4.84, 3.66, 42.12], [0.35, 7.17, 41.55], [-1.89, 6.37, 41.55], [-4.03, 7.16, 40.75], [-3.07, 4.45, 40.68], [-1.61, 8.47, 39.88], [-5.45, 5.42, 39.88], [-0.04, 6.37, 39.31], [-2.92, 6.38, 38.8], [-1.57, 4.45, 38.23], [-3.81, 3.65, 38.22], [-5.95, 4.45, 37.42], [-1.15, 7.16, 37.36], [-3.53, 5.75, 36.56], [-3.53, 8.13, 36.56], [-1.96, 3.66, 35.98], [-4.84, 3.66, 35.48], [0.35, 7.17, 34.9], [-1.89, 6.37, 34.9], [-4.03, 7.16, 34.1], [-3.07, 4.45, 34.03], [-1.61, 8.47, 33.23], [-5.45, 5.42, 33.23], [-0.04, 6.37, 32.66], [-2.92, 6.38, 32.15], [-1.57, 4.45, 31.58], [-3.81, 3.65, 31.57], [-5.96, 4.47, 30.79], [-1.15, 7.17, 30.73], [-3.54, 5.74, 29.93], [-3.54, 8.14, 29.9], [-1.92, 3.71, 29.32], [-4.83, 3.72, 28.88], [0.37, 7.27, 28.37], [-1.9, 6.35, 28.27], [-4.06, 7.2, 27.51], [-3.09, 4.44, 27.34], [-1.62, 8.38, 26.66], [-5.38, 5.4, 26.74], [-0.03, 6.74, 26.21], [-1.11, 0.92, 48.64], [-3.4, 9.95, 48.12], [2.02, 3.68, 47.96], [-0.19, 4.58, 47.38], [0.68, 1.81, 47.25], [2.2, 5.72, 46.43], [-1.6, 2.76, 46.71], [-3.85, 9.16, 45.91], [0.89, 3.64, 45.46], [-5.4, 7.16, 44.87], [0.04, 0.99, 44.87], [-2.11, 1.74, 44.06], [2.68, 4.45, 43.98], [0.31, 3.04, 43.2], [0.31, 5.42, 43.21], [-5.8, 6.37, 42.63], [-1.0, 0.94, 42.12], [-3.5, 9.89, 41.55], [1.95, 3.65, 41.55], [-0.19, 4.45, 40.75], [0.77, 1.73, 40.68], [2.23, 5.75, 39.88], [-1.61, 2.7, 39.88], [-3.88, 9.09, 39.31], [0.93, 3.66, 38.8], [-5.42, 7.17, 38.23], [0.03, 0.94, 38.22], [-2.11, 1.73, 37.42], [2.69, 4.45, 37.36], [0.31, 3.04, 36.56], [0.31, 5.42, 36.56], [-5.8, 6.37, 35.98], [-1.0, 0.94, 35.48], [-3.5, 9.89, 34.9], [1.95, 3.65, 34.9], [-0.19, 4.45, 34.1], [0.77, 1.73, 34.03], [2.23, 5.75, 33.23], [-1.61, 2.7, 33.23], [-3.88, 9.09, 32.66], [0.93, 3.66, 32.15], [-5.42, 7.17, 31.58], [0.03, 0.94, 31.57], [-2.1, 1.73, 30.8], [2.68, 4.45, 30.7], [0.32, 2.98, 29.93], [0.29, 5.41, 29.92], [-5.81, 6.44, 29.27], [-0.95, 0.99, 28.84], [-3.47, 9.96, 28.27], [1.92, 3.68, 28.28], [-0.23, 4.62, 27.61], [0.75, 1.86, 27.11], [2.12, 5.7, 26.62], [-1.54, 2.7, 26.7], [-3.95, 9.1, 26.1]], "largest_force_eV_per_A": 0.091}, "notes_on_the_results": {"warnings": ["Alone, the slab of RuSi has states deep in its gap, as a face that isn't fully reconstructed does. Its bare levels, the dipole and the work may therefore be far from a real surface's, and so may the line-up where the crystals hardly bond.", "The joined cell has next to no gap in r²SCAN, so the offsets depend on how the states there are filled.", "The joined cell has rearranged, moving an atom of Ga in GaP by 1.4 Å, and another search could end elsewhere."]}, "run_times": ["structure search with the learned potential PET-MAD and D3 (172 atoms): 239 s on 16 vCPUs (Intel Xeon).", "r²SCAN+rVV10 potentials and edges of a bulk crystal in our DFT code, 2 runs (2 to 8 atoms): 3 to 6 s each on 16 vCPUs (AMD EPYC).", "HSE06 band edges of a bulk crystal in our DFT code, 2 runs (2 to 8 atoms): 8 to 9 s each on 16 vCPUs (AMD EPYC, Intel Xeon).", "r²SCAN+rVV10 relaxation of a slab in our DFT code, 3 runs (60 to 172 atoms): 24 to 1,356 s each on 16 vCPUs (AMD EPYC).", "r²SCAN+rVV10 single point of a slab in our DFT code, 3 runs (60 to 172 atoms): 19 to 248 s each on 16 vCPUs (AMD EPYC)."]}